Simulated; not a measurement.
{"formula": "AgBi6O4(AsO4)4", "space_group": "P-1", "property": "band gap", "method": {"name": "HSE06, without phonons or spin–orbit coupling, but for the values that name the coupling", "program": "dft", "known_error": "We have no test on such magnets, and in our tests on 44 magnetic insulators of 3d metals HSE06 missed the measured gap by 0.7 eV on average."}, "notes": ["The least direct gap is taken within one spin.", "HSE06's band edges were sought on its k-mesh, at points where the ground state's bands lie at or near their edges, and where its own levels pointed to a narrower gap. So a place that symmetry doesn't fix is usually taken from those bands, and is only rough.", "That is with the moments along c, and is only an estimate, since a magnet's band edges may be other states in the two methods.", "Coordinates of k are in the reciprocal axes of the conventional cell.", "The remaining notes are on the crystal's structure and ground state.", "r²SCAN can choose the wrong magnetic order, or give one to a crystal that really has none."], "caution": "The crystal's structure or ground state is in some doubt; see the notes after the results.", "values": {"band_gap_eV": 1.89, "gap_type": "between opposite spins", "valence_top_at": "near k = (−0.33, 0.33, 0.17)", "conduction_bottom_at": "zone-boundary point k = (0.5, 0, −0.5)", "least_direct_gap_eV": 2.05, "least_direct_gap_at": "near k = (−0.33, 0.08, 0.31)", "band_gap_with_spin_orbit_eV": 1.88, "sizes_of_the_largest_moments_within_atomic_spheres_μB": {"Ag": 0.52}}, "structure": {"cell": {"a": 7.044, "b": 7.672, "c": 9.48, "alpha": 105.56, "beta": 95.73, "gamma": 111.47}, "sites": [["Ag", "1a", 0, 0, 0], ["Bi", "2i", 0.1985, 0.7146, 0.6749], ["Bi", "2i", 0.3475, 0.1354, 0.5144], ["Bi", "2i", 0.4275, 0.7819, 0.0697], ["As", "2i", 0.0607, 0.2643, 0.7696], ["As", "2i", 0.3438, 0.393, 0.243], ["O", "2i", 0.0698, 0.8162, 0.4115], ["O", "2i", 0.1062, 0.2162, 0.2363], ["O", "2i", 0.094, 0.8262, 0.117], ["O", "2i", 0.1584, 0.5152, 0.8333], ["O", "2i", 0.2499, 0.1768, 0.7581], ["O", "2i", 0.3491, 0.9059, 0.8914], ["O", "2i", 0.3736, 0.3454, 0.0648], ["O", "2i", 0.3442, 0.6192, 0.313], ["O", "2i", 0.4487, 0.9638, 0.6257], ["O", "2i", 0.4624, 0.6163, 0.6409]], "relaxed_in": "r²SCAN", "starting_structure": "a guess, made by putting other elements into another crystal's structure, and relaxing or resizing it with learned potentials"}, "ground_state": {"method": "r²SCAN", "program": "dft", "energy_above_hull_meV_per_atom": 0, "band_gap_eV": 0.77, "band_gap_with_spin_orbit_eV": 0.77, "magnetic_order": "ferromagnetic", "kind_of_order_is_decided_in_this_method": false}, "notes_on_the_results": {"notes": ["The valence top is in the majority spin, and the conduction bottom in the other.", "The gap with spin–orbit coupling is HSE06's, less the 0.01 eV that the coupling takes from the gap in r²SCAN on this structure.", "The remaining notes are on the crystal's structure and ground state.", "The magnetic order is undecided, since the lowest states are too close to rank with confidence. The spins lie 7.0 Å or more apart and hardly couple, so they would be paramagnetic at all but the lowest temperatures.", "The gap depends on the order: in r²SCAN and on the same k-points, another state, with opposed spins and no net moment, has a gap that is 0.09 eV wider."]}, "run_times": {"this_property": ["HSE06 single point with band energies (31 atoms, 18 k-points, bands at 9 k-points, spin-polarised): 89 s on 16 vCPUs (AMD EPYC)."]}}